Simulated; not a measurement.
{"film": "amorphous In–Ga–Zn oxide (In:Ga:Zn = 1:1:2)", "defect": "one F in place of an O", "series": "F atoms in place of O in amorphous In–Ga–Zn oxide (In:Ga:Zn = 1:1:2), from site to site", "method": "Plane-wave PAW DFT in our DFT code, at the one k-point (¼, ¼, ¼) and at the film's own fixed lattice. r²SCAN found the structures, with the middle of a smooth cutoff at 330 eV in the searches and then at 540 eV. HSE06, DD-PBE0 and HISS are single points at those structures, at 510 eV. DD-PBE0 has 1/ε∞ = 0.28 of exact exchange, by the film's calculated ε∞, and HISS is a double range-separated hybrid. An even number of electrons was relaxed without spin, and then tested for a lower magnetic state in r²SCAN, but not in the hybrids. \"HSE06, relaxed\" is no single point, but has each structure converged again in HSE06. At each charge DFT relaxed starting structures about the site. Where a first round of those gave a form of the wanted sort, with an even number of electrons, a learned potential proposed more. The lowest form of that sort was taken, which needn't be the lowest in the cell. Where hops were searched, it then settled, step by step, into any lower minimum that it reaches with its charge kept, either over less than 0.2 eV or, if that minimum is no hop away, by a way no higher than its lowest hop. The film wasn't annealed about it. At +1 it's the ion F⁻ at the chosen O's site, or within 2.5 Å of it. At −1, r²SCAN searched for a form that traps two further electrons on metals, of which one lies within 4.2 Å of that site or of the ion. Where there is none, or the level (+1/−1) lies over the conduction edge, it's a shallow donor as far as this search shows, and any such trap is at most metastable. Its starts had the ion at or beside its site, so that form and level are for an ion that has had no time to diffuse away. Parting into a neutral vacancy and a distant ion is often lower, and is estimated apart, where both were calculated. That adds the vacancy's formation energy to that of the added ion that is its cell's lowest in r²SCAN, with no interaction or barrier. Charge 0 wasn't searched, since all three traps of one electron that we tested gave it to the band in a larger cell. A hop moves the defect by over 1.5 Å, or changes which anions are bonded to each other. It keeps its charge all the way, and in r²SCAN has a barrier back of at least 0.15 eV. Ways on which the charge leaves for a band weren't aimed at, and don't count. A move of under 2.5 Å counts only if the ion both loses a metal and gains one. Changing places with an O was hardly searched. A hop may only cross the void that it's in, and leaving that can take several times as much, so the lowest doesn't show how mobile it is. Its hops were aimed at places between the film's atoms. Most leave its own site vacant, though an O may move in. Those by way of a second vacancy, which may be far lower, weren't searched. A hop's barrier is r²SCAN's highest saddle over the start, with no zero-point energy or correction for images. Where it has several, those within 0.1 eV of that one were tested too, and some lower ones, as where its prefactor is large. Its rate adds the waiting time over any of them that lengthens the wait by a quarter or more in some method. An untested one may still be the slowest. A rate is along that one way, and counts no time in any minimum but the start. A hop's end may fall further. A single hop may be undone, so these aren't the activation energies of diffusion. Climbing-image nudged elastic bands (NEBs) ran towards the likeliest neighbouring minima. A saddle was sought at each hump, and any that converged was relaxed down both sides, until saddles, or NEBs with no hump, joined the two ends, or a few rounds had run. The lowest hops found are given, with each sort of end in turn. Rates are from harmonic transition-state theory with quantum modes and no thermal expansion, times Skodje and Truhlar's tunnelling factor for a parabolic barrier. A prefactor is one saddle's rate divided by exp(−barrier/kT), so it includes the zero-point energy, which the barrier leaves out. Every method's rate has r²SCAN's prefactor, in which any other mode within 15 cm⁻¹ of zero counts as 15. The modes are the whole cell's, at the lower cutoff. Structures and charges are r²SCAN's. A way that was still unjoined after a few rounds of NEBs was dropped, unless those put it under every joined hop, in which case more were run. In, Ga and Zn count as bonded to O, F or N within 2.65, 2.35 and 2.5 Å, and to Cl within 0.35 more. Two anions are bonded within 2.1 Å, or 2.3 with Cl. A metal's count of O leaves out an added O₂. Its bond to O is broken or made if it passes that length by 0.15 Å on both sides.", "film's_making": "The film is modelled by 8 cubic, periodic and stoichiometric cells of 162 atoms, with no surface and no hydrogen of their own. A learned potential cooled each from a melt, at 30 K/ps from 1,900 to 700 K, at no pressure. Most compositions were cooled more slowly, but those like this one then tend to crystallise. r²SCAN relaxed the cells to zero pressure, though a cube keeps a shear stress of about 1 GPa, and aged them: it put a vacancy (neutral, and +2) or a proton at each O, or a hydride beside each metal atom, relaxed, undid that and relaxed again, and kept any form that was over 0.04 eV lower with no O–O or metal–metal bond. A wider search can still find lower ones. A sputtered or ALD film isn't made so, and its structure may differ.", "known_errors": "At 14 sites of seven such defects in two compositions, r²SCAN's search was repeated with about twice the starts and paths. Two, of F and Cl in an O's place, found lower starts and hadn't ended. Of the others' 14 lowest barriers, eight stayed within 0.05 eV, and six fell, by 3 to 23%, so a lower hop is often missed. Converged again in cells four times as large, in r²SCAN at the lower cutoff, 13 barriers moved by 0.06 eV (root mean square; 4% of their mean), and one of them by about 20%. Another, which moves 26 atoms, didn't converge there. At the same structures, 94 r²SCAN barriers, none of them O₂'s, differed in VASP by 0.05 eV (root mean square; 4% of their mean), and the oxide ion's by 9%. Against the RPA at the same structures, 131 barriers of F, Cl, N₂ and the oxide ion differed by 8% in r²SCAN, 4% in HSE06, 5% in DD-PBE0 and 14% in HISS (root mean squares, over their mean of 1.3 eV). These defects' prefactors weren't tested, and nor was the harmonic approximation.", "lab_check": "We know of no measured barrier or rate that is surely this defect's, so these values are unchecked.", "cell": {"atoms": "In18 Ga18 Zn36 O90", "side_Å": 12.83, "film's_density_g/cm³": 5.67}, "site": "cell 5, site 81 (InGaZn2), an O that was chosen at random, apart from its cell's others", "charges": [{"charge": "+1", "start": {"it_is": "a fluoride ion", "its_anions": [{"atom": "F", "its_metals_(and_how_many_O_each_has)": "Zn at 2.05 Å (4 O), Zn at 2.09 Å (3 O), In at 2.21 Å (4 O)", "Bader_charge_e": -0.8}]}, "search": "18 relaxations at neighbouring places, 14 NEBs and 13 saddles, some of which may be the same", "hops": [{"hop": "F moves to another place", "its_move_Å": 2.06, "its_metals": {"kept": "In", "lost": "Zn2", "gained": "Zn2"}, "from_its_site_at_the_start_and_the_end_Å": [0.4, 1.9], "an_O_ends_within_1_Å_of_where_it_was": true, "saddles_on_the_way": 3, "at_the_highest": "a rearrangement on the way", "film's_change": {"furthest_move": "O by 2.54 Å", "move_over_0.5_Å": "2 O, 1 F and 2 Zn", "bonds_broken": "4 Zn–O", "bonds_made": "1 In–O and 5 Zn–O"}, "saddle": {"its_unstable_mode_moves_most": "Zn", "its_anions": [{"atom": "F", "its_metals_(and_how_many_O_each_has)": "Zn at 2.09 Å (4 O), In at 2.14 Å (5 O), Zn at 2.31 Å (3 O)", "Bader_charge_e": -0.81}], "moving_O's_metals": "Zn at 1.90 Å (3 O), Zn at 1.98 Å (4 O), In at 2.19 Å (5 O)", "atoms_within_3.5_Å_of_the_moving_O_xyz": "O 0.00 0.00 0.00; Zn -0.65 -1.13 1.38; Zn -1.46 1.29 0.34; In 1.80 1.19 0.34; Zn 0.45 -1.52 -2.06; F 1.59 -0.02 2.09; O 1.46 1.83 -1.62; O -2.19 -1.83 0.43; O -2.46 1.12 -1.41; Zn -3.17 -0.56 -0.68; O -0.90 3.20 -0.23; O 3.37 -0.26 0.11; Zn 1.14 0.81 -3.18", "imaginary_wavenumber_cm⁻¹": 72}, "end": {"it_is": "a fluoride ion", "its_anions": [{"atom": "F", "its_metals_(and_how_many_O_each_has)": "Zn at 1.98 Å (4 O), In at 2.14 Å (5 O), Zn at 2.34 Å (3 O)", "Bader_charge_e": -0.81}]}, "end_over_the_start_eV": {"r²SCAN": 1.3, "HSE06": 1.34, "DD-PBE0": 1.33, "HISS": 1.35}, "barrier_eV": {"r²SCAN": 1.52, "HSE06": 1.65, "DD-PBE0": 1.67, "HISS": 1.74, "HSE06, relaxed": 1.65}, "barrier's_range_across_methods": {"eV": 0.23, "percent_of_their_mean": 14}, "zero-point_change_eV": -0.02, "other_saddles_that_slow_it": [{"over_r²SCAN's_highest_eV": {"r²SCAN": 0.0, "HSE06": 0.03, "DD-PBE0": 0.04, "HISS": 0.09}, "imaginary_wavenumber_cm⁻¹": 46, "zero-point_change_eV": -0.03, "prefactor_THz": {"100 °C": 11.0, "250 °C": 9.9, "400 °C": 9.6}}], "rates": {"100 °C": {"prefactor_THz": 14.0, "log10_of_the_rate_per_second": {"r²SCAN": -7.7, "HSE06": -9.7, "DD-PBE0": -10.1, "HISS": -11.7, "HSE06, relaxed": -9.8}, "range_in_decades": 4.1}, "250 °C": {"prefactor_THz": 14.0, "log10_of_the_rate_per_second": {"r²SCAN": -1.8, "HSE06": -3.3, "DD-PBE0": -3.6, "HISS": -4.7, "HSE06, relaxed": -3.3}, "range_in_decades": 2.9}, "400 °C": {"prefactor_THz": 14.0, "log10_of_the_rate_per_second": {"r²SCAN": 1.4, "HSE06": 0.3, "DD-PBE0": 0.1, "HISS": -0.8, "HSE06, relaxed": 0.2}, "range_in_decades": 2.2}}, "notes": ["At the end, relaxing in HSE06 led to another structure, with a move of 1.5 Å, so that has no value.", "Its rates count the other saddle given too, while the barrier and the prefactor beside them are those of r²SCAN's highest alone. A height over it is from single points at both saddles, as the search left them, with spin tested only at a narrow gap. Relaxed HSE06 takes HSE06's."]}], "barriers_of_the_other_hops_that_were_found,_in_r²SCAN_at_the_lower_cutoff_eV": [2.31, 2.76, 3.2, 3.26, 3.38], "notes": ["r²SCAN's search also met a minimum 0.56 eV under the start, with the defect 2.6 Å away and 5 of the atoms moved by over 0.5 Å."]}], "note_on_the_runs": "A run of rough relaxations has up to four, with the time of all and the steps of the longest.", "run_times": ["rough r²SCAN relaxations of a search, in our DFT code, 5 runs (162 atoms): 345 to 1,231 s each on 4 vCPUs (AMD EPYC, Intel Xeon).", "rough r²SCAN bands, with their saddles and descents, in our DFT code, 14 runs (162 atoms): 281 to 3,289 s each on 4 vCPUs (AMD EPYC, Intel Xeon).", "r²SCAN saddle search and single point, in our DFT code (162 atoms): 195 s on 8 vCPUs (AMD EPYC).", "single points in HSE06, DD-PBE0, HISS, with the search for lower states, in our DFT code (162 atoms): 45 s on one H100.", "HSE06 saddle search and single point, in our DFT code (162 atoms): 30 s on one H100.", "r²SCAN relaxation and single point, in our DFT code (162 atoms): 199 s on 8 vCPUs (Intel Xeon).", "single points in HSE06, DD-PBE0, HISS, with the search for lower states, in our DFT code (162 atoms): 979 s on 16 vCPUs (Intel Xeon).", "HSE06 relaxation and single point, in our DFT code (162 atoms): 1,014 s on 16 vCPUs (Intel Xeon).", "the whole cell's rough r²SCAN force constants, by finite differences, in our DFT code, 2 runs (162 atoms): 16,624 to 28,462 s each on 4 vCPUs (AMD EPYC, Intel Xeon).", "the whole cell's rough r²SCAN force constants, by finite differences, in our DFT code (162 atoms): 238 s on one H100.", "single points in r²SCAN, HSE06, DD-PBE0, HISS, with the search for lower states, in our DFT code, 2 runs (162 atoms): 40 to 41 s each on one H100."]}